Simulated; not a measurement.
{"subject": "Diffusion of Al along the Σ5 (310)[001] symmetric tilt boundary of Mo (bcc)", "series": ["Solutes and the host's own atoms diffusing along the Σ5 (310)[001] symmetric tilt boundary of Mo (bcc), in which the moving element changes", "Diffusion of Al along grain boundaries of Mo (bcc), in which the boundary changes", "Diffusion of Al along the Σ5 (310)[001] symmetric tilt boundary of metals, in which the host changes"], "method": "Plane-wave PAW r²SCAN, at a cutoff of 450 eV, with no spin–orbit coupling, zero-point energy, tunnelling or entropy. The periodic cell has 130 sites and one defect, 9.3 Å from its images. Its size is fixed, as are the atoms at its second boundary, 13.2 Å away. The perfect crystal's cell has 128 sites, and meshes that are about as dense. A learned potential proposed the defect's forms and the hops between them, some of several atoms at once, within about 4.5 Å of the boundary. An optimiser of ours then relaxed on r²SCAN's forces the forms that might be lowest, and the forms and saddles of the lowest routes, aiming at 0.03 eV/Å, on 5 k-points and with a Gaussian smearing of 0.25 eV. Those runs had no spin. It passed by those of the host's hops that the potential, corrected by the case's DFT results, put about 0.3 eV or more under their route's top. For some lesser hop it found only a path that stays under the route's top, and no saddle. Hops in which atoms pass from site to site in a ring round the cell were left out. Each relaxed hop was traced from end to end, in steps that move no atom by more than about 1 Å, so a short one may have no points but its ends and its top. No frequencies were calculated. Each energy is a single point on 26 k-points, with a search for lower electronic states, extrapolated from a smearing of 0.15 eV. There the program solves a few k-points and interpolates to the rest, and the search's trials take a coarser mesh. The other methods are such single points on r²SCAN's deciding structures, on 26 k-points, scaled to their own volume of Mo: PBEsol (300 eV, lengths × 0.9932) and RPBE (300 eV, lengths × 1.008). Lengths, charges and moments are r²SCAN's. A route is a chain of hops that carries Al on without end, at least partly along the named direction, and its migration barrier is its highest point over that defect's lowest form. A guest and its vacancy or extra atom travel together, within about half the cell's width, so routes on which they part are left out. Each activation energy counts from the lowest state in its own cell, so where the boundary binds the mover it can have a higher one than the crystal and still carry more. An activation energy adds the cost of forming that defect from the lowest state of Al in the same cell, with the host's atoms taken from or given to the perfect crystal.", "known_errors": "In random cases without a gap, a second search, twice as hard and on another potential, changed the easiest direction's value by 0.03 eV on average (2% of the mean value), and by over 0.1 eV in 4 of 32, and the other direction's by 0.02 eV on average (1% of the mean value), and by over 0.1 eV in 3 of 32. In tests, mostly of metals' grain boundaries, a new search in a cell of about twice the area changed the easiest direction's value by 0.15 eV on average (8% of the mean value), and by over 0.1 eV in 7 of 12, and the other direction's by 0.13 eV on average (6% of the mean value), and by over 0.1 eV in 3 of 11. One ordered boundary or interface at 0 K isn't a real one, which is more disordered and has many routes.", "lab_check": "This sort missed its lab check, of activation energies in metals. Differences between guests in one metal were off by 0.41 eV, or 148% of their measured size. Differences between metals' self-diffusion were off by 0.50 eV, or 54% of their measured size. Most guests' measurements are of the triple product, which includes segregation, and were compared with the route's top over the guest in the perfect crystal. The median of three of our higher-energy boundaries stood for a polycrystal. Each was taken in its easiest direction, though a real polycrystal needs the harder ones too.", "clean_boundary": {"method": "r²SCAN", "crystal": "bcc", "sigma": 5, "disorientation_deg": 36.87, "energy_J_m2": 1.835, "excess_volume_A": 0.24, "work_of_separation_J_m2": 4.91, "roomiest_hole_radius_A": 2.19, "roomiest_hole_radius_in_the_bulk_A": 1.76, "repeat_in_coincidence_cells": 1, "found_by": "A search of 1,734 trials on interatomic potentials, ranked by the learned PET-MAD, varied the grains' slide, the boundary's number of atoms and its repeat, at the crystal's composition. r²SCAN relaxed the lowest candidates, and this is the lowest of those that ended soundly, or the simplest that ties with it."}, "in_the_perfect_crystal": [{"defect": "Al on a site", "searched": {"PET-MAD": {"starts": 5, "forms": 1}, "r²SCAN": {"forms": 1}}, "forms": [{"form": "A", "Al": {"neighbours_A": {"Mo": [2.76, 2.76, 2.76, 2.76, 2.76, 2.76, 2.76, 2.76, 3.11, 3.11, 3.11, 3.11, 3.11, 3.11]}, "next_atom_beyond_those_A": 4.46, "Voronoi_volume_A3": 15.9, "from_the_nearest_Mo_site_A": 0.0, "Bader_charge_e": 1.03}, "over_the_lowest_form_eV": {"r²SCAN": 0.0}}], "lowest_form_over_the_lowest_state_of_Al_here_eV": {"r²SCAN": 0.0, "PBEsol": 0.0, "RPBE": 0.0}}, {"defect": "Al in place of Mo, with one Mo vacancy", "searched": {"PET-MAD": {"starts": 25, "forms": 7, "paths": 24}, "r²SCAN": {"forms": 8, "paths": 5, "further_tops_looked_at": 4}}, "forms": [{"form": "A", "Al": {"neighbours_A": {"Mo": [2.73, 2.73, 2.73, 2.78, 2.78, 2.78, 2.86, 3.03, 3.03, 3.03, 3.18, 3.18, 3.18]}, "next_atom_beyond_those_A": 4.33, "Voronoi_volume_A3": 17.6, "from_the_nearest_Mo_site_A": 0.13, "Bader_charge_e": 0.94}, "emptiest_Mo_site_before_it_was_emptied": {"neighbours_A": {"Mo": [2.73, 2.73, 2.73, 2.73, 2.73, 2.73, 2.73, 2.73, 3.15, 3.15, 3.15, 3.15, 3.15, 3.15]}, "next_atom_beyond_those_A": 4.46, "Voronoi_volume_A3": 15.6}, "nearest_atom_to_that_site_now_A": 2.6, "Al_to_that_A": 2.6, "over_the_lowest_form_eV": {"r²SCAN": 0.0}}, {"form": "B", "Al": {"neighbours_A": {"Mo": [2.76, 2.76, 2.76, 2.76, 2.76, 2.76, 2.76, 2.77, 3.11, 3.11, 3.11, 3.11, 3.11, 3.11]}, "next_atom_beyond_those_A": 4.46, "Voronoi_volume_A3": 15.9, "from_the_nearest_Mo_site_A": 0.01, "Bader_charge_e": 1.02}, "emptiest_Mo_site_before_it_was_emptied": {"neighbours_A": {"Mo": [2.73, 2.73, 2.73, 2.73, 2.73, 2.73, 2.73, 2.73, 3.15, 3.15, 3.15, 3.15, 3.15, 3.15]}, "next_atom_beyond_those_A": 4.46, "Voronoi_volume_A3": 15.6}, "nearest_atom_to_that_site_now_A": 2.7, "Al_to_that_A": 5.22, "over_the_lowest_form_eV": {"r²SCAN": 0.08}}, {"form": "C", "Al": {"neighbours_A": {"Mo": [2.75, 2.76, 2.76, 2.76, 2.76, 2.76, 2.76, 2.76, 3.1, 3.1, 3.1, 3.1, 3.11]}, "next_atom_beyond_those_A": 4.44, "Voronoi_volume_A3": 16.2, "from_the_nearest_Mo_site_A": 0.0, "Bader_charge_e": 0.92}, "emptiest_Mo_site_before_it_was_emptied": {"neighbours_A": {"Mo": [2.73, 2.73, 2.73, 2.73, 2.73, 2.73, 2.73, 2.73, 3.15, 3.15, 3.15, 3.15, 3.15, 3.15]}, "next_atom_beyond_those_A": 4.46, "Voronoi_volume_A3": 15.6}, "nearest_atom_to_that_site_now_A": 2.71, "Al_to_that_A": 3.15, "over_the_lowest_form_eV": {"r²SCAN": 0.32}}], "lowest_form_over_the_lowest_state_of_Al_here_eV": {"r²SCAN": 2.97, "PBEsol": 2.89, "RPBE": 2.67}, "main_hops": [{"hop": 1, "between_forms": ["A", "A"], "atoms_that_move_A": [["Al", 2.47]], "Al_at_the_top": {"neighbours_A": {"Mo": [2.66, 2.66, 2.66, 2.66, 2.66, 2.66]}, "next_atom_beyond_those_A": 3.39, "Voronoi_volume_A3": 19.4, "Bader_charge_e": 1.1}, "top_over_its_two_ends_eV": {"r²SCAN": [0.77, 0.77]}, "top_over_the_lowest_form_eV": {"r²SCAN": 0.77}}, {"hop": 2, "between_forms": ["A", "C"], "atoms_that_move_A": [["Mo", 2.68]], "Mo_at_the_top": {"neighbours_A": {"Mo": [2.64, 2.65, 2.66, 2.69, 2.69], "Al": [2.7]}, "next_atom_beyond_those_A": 3.28, "Voronoi_volume_A3": 19.2, "Bader_charge_e": -0.08}, "top_over_its_two_ends_eV": {"r²SCAN": [1.48, 1.16]}, "top_over_the_lowest_form_eV": {"r²SCAN": 1.48}}], "lowest_route_in_any_direction": {"hops_in_a_repeat": 5, "repeat_A": 2.74, "highest_hop": 2, "migration_barrier_eV": {"r²SCAN": 1.48, "PBEsol": 1.38, "RPBE": 1.31}}}, {"defect": "Al as an interstitial, or on a site beside an interstitial Mo atom", "not_calculated": "The learned potential put this defect's forms, and any routes that it found, over 1 eV above another's."}], "at_the_boundary": [{"defect": "Al on a site", "searched": {"PET-MAD": {"starts": 21, "forms": 5}, "r²SCAN": {"forms": 4}}, "forms": [{"form": "A", "Al": {"height_A": 1.25, "neighbours_A": {"Mo": [2.58, 2.65, 2.68, 2.7, 2.7, 2.73, 3.0, 3.03, 3.05, 3.06, 3.19, 3.22]}, "next_atom_beyond_those_A": 3.41, "Voronoi_volume_A3": 16.5, "from_the_nearest_Mo_site_A": 0.1, "Bader_charge_e": 1.11}, "over_the_lowest_form_eV": {"r²SCAN": 0.0}}], "lowest_form_over_the_lowest_state_of_Al_here_eV": {"r²SCAN": 0.0, "PBEsol": 0.0, "RPBE": 0.0}}, {"defect": "Al in place of Mo, with one Mo vacancy", "not_calculated": "The learned potential put this defect's forms, and any routes that it found, over 1 eV above another's."}, {"defect": "Al as an interstitial, or on a site beside an interstitial Mo atom", "searched": {"PET-MAD": {"starts": 154, "forms": 43, "paths": 999}, "r²SCAN": {"forms": 7, "paths": 5, "further_tops_looked_at": 22}}, "forms": [{"form": "A", "Al": {"height_A": 0.0, "neighbours_A": {"Mo": [2.39, 2.39, 2.5, 2.5, 2.53, 2.53, 2.55, 2.55, 2.99]}, "next_atom_beyond_those_A": 3.74, "Voronoi_volume_A3": 12.8, "from_the_nearest_Mo_site_A": 1.98, "Bader_charge_e": 1.38}, "over_the_lowest_form_eV": {"r²SCAN": 0.0}}, {"form": "B", "Al": {"height_A": 0.48, "neighbours_A": {"Mo": [2.47, 2.5, 2.58, 2.61, 2.68, 2.72, 2.73, 2.77, 2.92, 2.96]}, "next_atom_beyond_those_A": 3.72, "Voronoi_volume_A3": 14.8, "from_the_nearest_Mo_site_A": 0.91, "Bader_charge_e": 1.35}, "Mo_atom_farthest_off_a_site": {"height_A": 0.07, "neighbours_A": {"Mo": [2.43, 2.46, 2.5], "Al": [2.47]}, "next_atom_beyond_those_A": 2.77, "Voronoi_volume_A3": 15.7, "from_the_nearest_Mo_site_A": 1.67}, "Al_to_that_A": 2.47, "host_atoms_well_off_their_sites": 2, "over_the_lowest_form_eV": {"r²SCAN": 0.26}}, {"form": "C", "Al": {"height_A": 1.31, "neighbours_A": {"Mo": [2.4, 2.4, 2.62, 2.62, 2.64, 2.68, 2.69, 2.76, 2.83]}, "next_atom_beyond_those_A": 3.26, "Voronoi_volume_A3": 14.3, "from_the_nearest_Mo_site_A": 0.9, "Bader_charge_e": 1.36}, "Mo_atom_farthest_off_a_site": {"height_A": 0.37, "neighbours_A": {"Mo": [2.38, 2.52, 2.56, 2.63, 2.63, 2.72, 2.85, 2.99], "Al": [2.4]}, "next_atom_beyond_those_A": 3.3, "Voronoi_volume_A3": 14.1, "from_the_nearest_Mo_site_A": 1.56}, "Al_to_that_A": 2.4, "host_atoms_well_off_their_sites": 1, "over_the_lowest_form_eV": {"r²SCAN": 0.44}}, {"form": "D", "Al": {"height_A": 1.2, "neighbours_A": {"Mo": [2.68, 2.68, 2.69, 2.71, 2.73, 2.79, 3.03, 3.05, 3.08, 3.09, 3.24, 3.28, 3.42]}, "next_atom_beyond_those_A": 3.84, "Voronoi_volume_A3": 17.1, "from_the_nearest_Mo_site_A": 0.15, "Bader_charge_e": 0.92}, "Mo_atom_farthest_off_a_site": {"height_A": 0.02, "neighbours_A": {"Mo": [2.43, 2.44, 2.5, 2.51, 2.84, 2.85, 2.87, 2.88]}, "next_atom_beyond_those_A": 3.41, "Voronoi_volume_A3": 15.8, "from_the_nearest_Mo_site_A": 1.63}, "Al_to_that_A": 3.84, "host_atoms_well_off_their_sites": 3, "over_the_lowest_form_eV": {"r²SCAN": 0.52}}, {"form": "E", "Al": {"height_A": 1.33, "neighbours_A": {"Mo": [2.6, 2.61, 2.69, 2.76, 2.77, 2.79, 2.82, 2.84, 2.95, 2.97, 3.02, 3.02]}, "next_atom_beyond_those_A": 3.91, "Voronoi_volume_A3": 15.8, "from_the_nearest_Mo_site_A": 0.34, "Bader_charge_e": 1.23}, "Mo_atom_farthest_off_a_site": {"height_A": 0.41, "neighbours_A": {"Mo": [2.42, 2.43, 2.43, 2.54, 2.66, 2.82, 2.88, 2.88, 3.02, 3.06]}, "next_atom_beyond_those_A": 3.79, "Voronoi_volume_A3": 14.6, "from_the_nearest_Mo_site_A": 1.81}, "Al_to_that_A": 5.06, "host_atoms_well_off_their_sites": 1, "over_the_lowest_form_eV": {"r²SCAN": 0.82}}], "lowest_form_over_the_lowest_state_of_Al_here_eV": {"r²SCAN": 1.68, "PBEsol": 1.68, "RPBE": 1.57}, "main_hops": [{"hop": 1, "between_forms": ["C", "B"], "atoms_that_move_A": [["Al", 1.75], ["Mo", 1.47], ["Mo", 1.32], ["Mo", 0.86]], "Al_at_the_top": {"height_A": 1.0, "neighbours_A": {"Mo": [2.47, 2.48, 2.49, 2.53, 2.55, 2.62, 2.64]}, "next_atom_beyond_those_A": 2.97, "Voronoi_volume_A3": 14.8, "Bader_charge_e": 1.39}, "top_over_its_two_ends_eV": {"r²SCAN": [0.3, 0.48]}, "top_over_the_lowest_form_eV": {"r²SCAN": 0.75}}, {"hop": 2, "between_forms": ["E", "C"], "atoms_that_move_A": [["Mo", 1.96], ["Mo", 1.67], ["Mo", 0.81]], "Mo_at_the_top": {"height_A": 0.63, "neighbours_A": {"Mo": [2.4, 2.46, 2.52, 2.59, 2.82, 3.01, 3.05, 3.06, 3.13], "Al": [2.49]}, "next_atom_beyond_those_A": 3.6, "Voronoi_volume_A3": 15.3, "Bader_charge_e": -0.49}, "top_over_its_two_ends_eV": {"r²SCAN": [0.26, 0.64]}, "top_over_the_lowest_form_eV": {"r²SCAN": 1.08}}, {"hop": 3, "between_forms": ["E", "D"], "atoms_that_move_A": [["Mo", 2.85], ["Mo", 1.62], ["Mo", 1.07]], "Mo_at_the_top": {"height_A": 0.96, "neighbours_A": {"Mo": [2.49, 2.49, 2.5, 2.51, 2.56, 2.73], "Al": [2.64]}, "next_atom_beyond_those_A": 3.13, "Voronoi_volume_A3": 15.2, "Bader_charge_e": -0.47}, "top_over_its_two_ends_eV": {"r²SCAN": [0.26, 0.57]}, "top_over_the_lowest_form_eV": {"r²SCAN": 1.09}}], "lowest_route_along_[001]": {"hops_in_a_repeat": 6, "repeat_A": {"[001]": 1.58, "[1-30]": 4.98}, "highest_hop": 3, "migration_barrier_eV": {"r²SCAN": 1.09, "PBEsol": 0.96, "RPBE": 0.97}}, "lowest_route_along_[1-30]": {"hops_in_a_repeat": 6, "repeat_A": {"[001]": 1.58, "[1-30]": 4.98}, "highest_hop": 3, "migration_barrier_eV": {"r²SCAN": 1.09, "PBEsol": 0.96, "RPBE": 0.97}}}], "result": {"in the perfect crystal": {"carried_in_r²SCAN_by": "Al in place of Mo, with one Mo vacancy", "activation_energy_eV": {"r²SCAN": 4.45, "PBEsol": 4.27, "RPBE": 3.99}}, "along [001]": {"carried_in_r²SCAN_by": "Al as an interstitial, or on a site beside an interstitial Mo atom", "activation_energy_eV": {"r²SCAN": 2.76, "PBEsol": 2.64, "RPBE": 2.54}}, "along [1-30]": {"carried_in_r²SCAN_by": "Al as an interstitial, or on a site beside an interstitial Mo atom", "activation_energy_eV": {"r²SCAN": 2.76, "PBEsol": 2.64, "RPBE": 2.54}}, "segregation_energy_eV_negative_if_bound": {"r²SCAN": -0.14, "PBEsol": -0.09, "RPBE": -0.12}, "easiest_top_over_the_lowest_state_in_the_perfect_crystal_eV": {"r²SCAN": 2.63, "PBEsol": 2.54, "RPBE": 2.43}, "easiest_direction_less_the_perfect_crystal_eV": {"r²SCAN": -1.68, "PBEsol": -1.63, "RPBE": -1.44}, "agreement": "The methods agree on the sign. In r²SCAN, PBEsol and RPBE the activation energy is lower along the boundary. They span 0.24 eV, or 14% of the largest.", "with_the_segregation_energy_counted": {"about": "That difference plus the segregation energy is the change in the activation energy of the flux of Al, while it's dilute and in equilibrium with the perfect crystal. A strongly bound one soon fills its sites, and then gains less.", "easiest_direction_less_the_perfect_crystal_eV": {"r²SCAN": -1.82, "PBEsol": -1.73, "RPBE": -1.56}, "agreement": "The methods agree on the sign. In r²SCAN, PBEsol and RPBE that flux has a lower activation energy along the boundary. They span 0.26 eV, or 14% of the largest."}, "log10_rates": {"about": "The common logarithm of (kT/h) exp(−E/kT), per second, with that activation energy as E. The prefactor is assumed, and entropies and correlation are left out, so it may be off by a few powers of ten.", "at_100_C": {"easiest direction": {"r²SCAN": -24.4, "PBEsol": -22.8, "RPBE": -21.4, "spread": 3.0}, "perfect crystal": {"r²SCAN": -47.2, "PBEsol": -44.8, "RPBE": -41.0, "spread": 6.2}}, "at_400_C": {"easiest direction": {"r²SCAN": -7.5, "PBEsol": -6.6, "RPBE": -5.9, "spread": 1.6}, "perfect crystal": {"r²SCAN": -20.2, "PBEsol": -18.8, "RPBE": -16.7, "spread": 3.5}}}}, "structures": {"of": "Al as an interstitial, or on a site beside an interstitial Mo atom, at the boundary, relaxed in r²SCAN", "cell_A": [[7.8769, 4.9818, 0.0], [-7.8769, 4.9818, 0.0], [0.0, 0.0, 26.3914]], "boundary_at_z_A": 13.2, "symbols": "Mo Mo Mo Mo Mo Mo Mo Mo Mo Mo Mo Mo Mo Mo Mo Mo Mo Mo Mo Mo Mo Mo Mo Mo Mo Mo Mo Mo Mo Mo Mo Mo Mo Mo Mo Mo Mo Mo Mo Mo Mo Mo Mo Mo Mo Mo Mo Mo Mo Mo Mo Mo Mo Mo Mo Mo Mo Mo Mo Mo Mo Mo Mo Mo Mo Mo Mo Mo Mo Mo Mo Mo Mo Mo Mo Mo Mo Mo Mo Mo Mo Mo Mo Mo Mo Mo Mo Mo Mo Mo Mo Mo Mo Mo Mo Mo Mo Mo Mo Mo Mo Mo Mo Mo Mo Mo Mo Mo Mo Mo Mo Mo Mo Mo Mo Mo Mo Mo Mo Mo Mo Mo Mo Mo Mo Mo Mo Mo Mo Mo Al", "lowest_form_A": [[-3.15, 9.43, 0.0], [-3.57, 6.48, 1.19], [-2.73, 6.48, 25.2], [0.0, 9.43, 0.0], [-0.42, 6.48, 1.19], [0.42, 6.48, 25.2], [1.58, 4.44, 0.0], [1.15, 1.5, 1.19], [2.0, 1.5, 25.2], [3.15, 9.43, 0.0], [2.73, 6.48, 1.19], [3.57, 6.48, 25.2], [6.3, 9.43, 0.0], [5.88, 6.48, 1.19], [6.72, 6.48, 25.2], [-1.88, 8.48, 2.1], [-1.9, 5.47, 3.1], [-3.45, 7.48, 4.09], [-1.87, 9.47, 5.07], [-1.86, 6.48, 6.06], [-3.43, 8.48, 7.05], [-3.43, 5.48, 8.06], [-1.84, 7.47, 9.04], [-0.27, 9.47, 10.04], [-3.39, 6.45, 11.04], [-1.91, 8.46, 11.97], [-1.6, 5.54, 13.2], [-1.23, 8.44, 14.42], [-2.9, 6.48, 15.33], [-2.87, 9.48, 16.34], [-1.3, 7.48, 17.35], [-2.88, 5.5, 18.34], [-2.87, 8.48, 19.32], [-1.28, 6.48, 20.33], [-1.28, 9.47, 21.32], [-2.85, 7.48, 22.3], [-4.4, 5.47, 23.3], [-1.27, 8.48, 24.3], [1.27, 8.48, 2.1], [1.25, 5.47, 3.09], [-0.3, 7.48, 4.1], [1.28, 9.46, 5.07], [1.28, 6.48, 6.06], [-0.29, 8.47, 7.07], [-0.28, 5.49, 8.06], [1.3, 7.47, 9.05], [2.88, 9.46, 10.04], [-0.26, 6.46, 11.07], [1.21, 8.46, 11.98], [1.58, 5.39, 13.19], [1.94, 8.46, 14.41], [0.29, 6.49, 15.33], [0.27, 9.47, 16.35], [1.85, 7.47, 17.34], [0.28, 5.5, 18.34], [0.29, 8.48, 19.32], [1.87, 6.48, 20.33], [1.88, 9.46, 21.32], [0.3, 7.48, 22.3], [-1.26, 5.47, 23.3], [1.88, 8.48, 24.3], [2.84, 3.5, 2.1], [2.83, 0.49, 3.09], [1.27, 2.5, 4.09], [2.85, 4.49, 5.07], [2.86, 1.49, 6.05], [1.29, 3.5, 7.06], [1.3, 0.49, 8.03], [2.89, 2.49, 8.99], [4.5, 4.54, 9.98], [1.32, 1.44, 10.9], [3.05, 3.61, 11.75], [3.21, 0.47, 13.16], [3.52, 3.51, 14.42], [1.83, 1.44, 15.49], [1.86, 4.5, 16.37], [3.43, 2.5, 17.36], [1.85, 0.5, 18.36], [1.86, 3.5, 19.33], [3.44, 1.5, 20.33], [3.45, 4.49, 21.32], [1.88, 2.5, 22.3], [0.32, 0.49, 23.3], [3.46, 3.5, 24.3], [4.42, 8.48, 2.1], [4.41, 5.47, 3.09], [2.85, 7.48, 4.1], [4.43, 9.47, 5.08], [4.43, 6.48, 6.06], [2.86, 8.48, 7.07], [2.87, 5.5, 8.06], [4.45, 7.48, 9.04], [6.02, 9.48, 10.05], [2.86, 6.49, 11.06], [4.38, 8.44, 11.97], [4.75, 5.54, 13.19], [5.06, 8.45, 14.42], [3.42, 6.46, 15.32], [3.42, 9.47, 16.35], [4.99, 7.47, 17.35], [3.43, 5.49, 18.33], [3.43, 8.47, 19.32], [5.01, 6.48, 20.33], [5.03, 9.47, 21.32], [3.45, 7.48, 22.3], [1.9, 5.47, 23.3], [5.03, 8.48, 24.3], [7.57, 8.48, 2.1], [7.56, 5.47, 3.1], [6.0, 7.48, 4.1], [7.58, 9.47, 5.08], [7.58, 6.48, 6.06], [6.02, 8.48, 7.07], [6.03, 5.5, 8.05], [7.6, 7.48, 9.03], [9.17, 9.49, 10.02], [6.05, 6.48, 11.06], [7.51, 8.49, 11.97], [7.82, 5.45, 13.23], [7.98, 8.59, 14.65], [6.54, 6.45, 15.36], [6.53, 9.52, 16.41], [8.14, 7.47, 17.4], [6.58, 5.49, 18.34], [6.58, 8.48, 19.34], [8.16, 6.47, 20.34], [8.18, 9.47, 21.32], [6.6, 7.48, 22.3], [5.04, 5.47, 23.3], [8.18, 8.48, 24.3], [1.58, 2.4, 13.2]], "top_of_the_easiest_route_A": [[-3.15, 9.43, 0.0], [-3.57, 6.48, 1.19], [-2.73, 6.48, 25.2], [0.0, 9.43, 0.0], [-0.42, 6.48, 1.19], [0.42, 6.48, 25.2], [1.58, 4.44, 0.0], [1.15, 1.5, 1.19], [2.0, 1.5, 25.2], [3.15, 9.43, 0.0], [2.73, 6.48, 1.19], [3.57, 6.48, 25.2], [6.3, 9.43, 0.0], [5.88, 6.48, 1.19], [6.72, 6.48, 25.2], [-1.9, 8.47, 2.1], [-1.92, 5.46, 3.09], [-3.48, 7.47, 4.1], [-1.91, 9.44, 5.07], [-1.9, 6.46, 6.07], [-3.48, 8.44, 7.09], [-3.47, 5.44, 8.01], [-1.92, 7.44, 9.08], [-0.28, 9.42, 9.84], [-1.0, 9.49, 12.24], [-1.5, 5.44, 13.28], [-1.21, 8.52, 14.55], [-2.84, 6.47, 15.39], [-2.83, 9.53, 16.36], [-1.25, 7.51, 17.37], [-2.81, 5.51, 18.36], [-2.82, 8.51, 19.33], [-1.25, 6.5, 20.34], [-1.25, 9.49, 21.32], [-2.82, 7.5, 22.3], [-4.39, 5.48, 23.3], [-1.26, 8.49, 24.3], [1.26, 8.47, 2.09], [1.24, 5.45, 3.09], [-0.33, 7.46, 4.08], [1.25, 9.44, 5.06], [1.25, 6.45, 6.07], [-0.34, 8.43, 7.02], [-0.33, 5.46, 8.06], [1.25, 7.41, 9.06], [2.85, 9.41, 9.91], [-0.35, 6.48, 11.1], [-2.72, 7.73, 12.61], [1.54, 5.59, 13.18], [1.96, 8.48, 14.44], [0.29, 6.53, 15.37], [0.35, 9.53, 16.37], [1.91, 7.52, 17.37], [0.33, 5.52, 18.34], [0.33, 8.51, 19.33], [1.9, 6.5, 20.34], [1.91, 9.48, 21.33], [0.33, 7.5, 22.3], [-1.24, 5.48, 23.3], [1.89, 8.48, 24.3], [2.83, 3.49, 2.1], [2.81, 0.48, 3.08], [1.24, 2.48, 4.09], [2.82, 4.46, 5.08], [2.83, 1.47, 6.05], [1.24, 3.47, 7.07], [1.25, 0.47, 7.98], [2.79, 2.48, 9.03], [4.41, 4.42, 10.15], [1.22, 1.35, 10.97], [2.5, 3.38, 12.08], [3.31, 0.55, 13.25], [3.45, 3.56, 14.5], [1.96, 1.58, 15.49], [1.89, 4.57, 16.4], [3.49, 2.53, 17.39], [1.91, 0.54, 18.37], [1.9, 3.53, 19.35], [3.48, 1.52, 20.34], [3.48, 4.5, 21.32], [1.9, 2.51, 22.31], [0.34, 0.5, 23.3], [3.47, 3.5, 24.3], [4.41, 8.47, 2.09], [4.39, 5.46, 3.09], [2.82, 7.46, 4.08], [4.4, 9.44, 5.06], [4.39, 6.44, 6.05], [2.82, 8.43, 7.02], [2.83, 5.44, 8.07], [4.4, 7.41, 9.01], [6.0, 9.45, 10.04], [2.84, 6.38, 11.03], [4.3, 8.45, 11.97], [4.52, 5.54, 13.15], [5.13, 8.43, 14.41], [3.44, 6.52, 15.35], [3.49, 9.49, 16.35], [5.06, 7.5, 17.35], [3.48, 5.53, 18.35], [3.49, 8.51, 19.33], [5.06, 6.5, 20.34], [5.06, 9.48, 21.33], [3.48, 7.5, 22.3], [1.91, 5.48, 23.3], [5.04, 8.48, 24.3], [7.56, 8.47, 2.1], [7.54, 5.46, 3.08], [5.97, 7.46, 4.09], [7.55, 9.45, 5.07], [7.54, 6.45, 6.05], [5.97, 8.45, 7.06], [5.95, 5.46, 8.03], [7.54, 7.45, 9.01], [9.1, 9.43, 10.07], [5.93, 6.51, 10.96], [7.43, 8.4, 12.0], [8.51, 5.91, 13.49], [8.25, 8.56, 14.47], [6.64, 6.52, 15.33], [6.62, 9.52, 16.37], [8.19, 7.52, 17.38], [6.63, 5.52, 18.34], [6.63, 8.51, 19.34], [8.2, 6.5, 20.34], [8.21, 9.49, 21.32], [6.63, 7.5, 22.3], [5.06, 5.48, 23.3], [8.19, 8.49, 24.3], [-3.59, 6.3, 10.9], [1.41, 8.47, 11.87]]}, "run_times": ["search for forms and paths on the learned potential PET-MAD, 24 runs (127 to 131 atoms): 3 to 2,615 s each on 8 vCPUs (AMD EPYC, Intel Xeon).", "search for forms and paths on the learned potential PET-MAD, 2 runs (129 to 131 atoms): 1,551 to 3,343 s each on 16 vCPUs (AMD EPYC, Intel Xeon).", "r²SCAN relaxations of forms, paths and saddles in the DFT code, 46 runs (127 to 131 atoms): 147 to 14,341 s each on 8 vCPUs (AMD EPYC, AMD EPYC 9755, Intel Xeon, Intel Xeon 6975P-C).", "r²SCAN single point, with a search for lower electronic states, in the DFT code, 15 runs (127 to 131 atoms): 33 to 51 s each on one H100.", "PBEsol stresses of the perfect crystal, for its lattice, in the DFT code (1 atoms): 5 s on 16 vCPUs (AMD EPYC).", "PBEsol single point, with a search for lower electronic states, in the DFT code, 7 runs (127 to 131 atoms): 20 to 34 s each on one H100.", "RPBE stresses of the perfect crystal, for its lattice, in the DFT code (1 atoms): 4 s on 16 vCPUs (AMD EPYC).", "RPBE single point, with a search for lower electronic states, in the DFT code, 7 runs (127 to 131 atoms): 17 to 35 s each on one H100.", "r²SCAN single point, with a search for lower electronic states, in the DFT code, 2 runs (128 to 130 atoms): 265 to 606 s each on 16 vCPUs (AMD EPYC).", "PBEsol single point, with a search for lower electronic states, in the DFT code, 2 runs (128 to 130 atoms): 143 to 260 s each on 16 vCPUs (AMD EPYC).", "RPBE single point, with a search for lower electronic states, in the DFT code, 2 runs (128 to 130 atoms): 108 to 254 s each on 16 vCPUs (AMD EPYC)."]}